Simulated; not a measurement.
{"formula": "FrPN2", "space_group": "C2/c", "property": "orbital make-up of the electronic states", "method": {"name": "r²SCAN, with Löwdin's projections of the states", "program": "our DFT code", "known_error": "In our tests on 61 crystals, our DFT code and VASP agreed within 0.05 eV on a centre and 1 point on a share nine times in ten, but another choice of orbitals often changes a share by 10 to 60% of itself, and typically moves a centre by 0.1 eV, or by 0.3 for an early metal's d and 0.7 for a metal's p."}, "notes": ["Our DFT code projects the states on free atoms' orbitals, made orthogonal by Löwdin's method, and our own script averages over energy, so counts and shares are approximate.", "A shell's centre is the mean energy of the middle 80% of its filled states, over all its element's atoms, and its marks are the means around their 10% and 90% points. Its count includes its share of the bonds, so a formally empty shell has one too.", "What a shell has below the lowest energy that is counted, as in the 2s bands of N, O and F, is left out, so its count can be short.", "Energies are from the valence-band top, and states are counted down to −12 eV. A shell may have gaps between its marks, so its centre is a mean and needn't be a level. Weight in a distant band can pull a mark far out, and the centre too.", "The shares of the highest filled and the lowest empty state are means over any states that are degenerate with them. Those within 0.3 eV can differ, since a flatter band nearby can outweigh that state.", "The values leave out spin–orbit coupling.", "The remaining notes are on the crystal's structure and ground state.", "Nearly all the compounds of Fr from which the hull is built are copies of like elements' compounds, so a missing competing phase is likelier than usual.", "The gap in r²SCAN is typically 20 to 30% too narrow, by our tests."], "caution": "Some of these results are doubtful; see the notes after them.", "values": {"filled_shells": {"P 3p": {"electrons_per_atom": 1.3, "centre_eV": -5.89, "lower_mark_eV": -7.9, "upper_mark_eV": -3.2}, "N 2p": {"electrons_per_atom": 4.4, "centre_eV": -3.29, "lower_mark_eV": -7.5, "upper_mark_eV": -1.0}}, "shares_within_0.3_eV_of_the_valence_band_top_percent": {"N 2p": 97, "the rest": 3}, "shares_within_0.3_eV_of_the_conduction_band_bottom_percent": {"N 2p": 2, "the rest": 98}, "shares_of_the_highest_filled_state_percent": {"N 2p": 98, "the rest": 2}, "shares_of_the_lowest_empty_state_percent": {"the rest": 100}}, "structure": {"cell": {"a": 6.76, "b": 11.426, "c": 4.549, "beta": 108.72}, "sites": [["Fr", "4e", 0, 0.1557, 0.25], ["P", "4e", 0, 0.5009, 0.25], ["N", "8f", 0.1357, 0.4255, 0.0661]], "relaxed_in": "r²SCAN", "starting_structure": "a guess, made by putting other elements into another crystal's structure, with its cell estimated from like compounds, by learned potentials and a fit to DFT's volumes"}, "ground_state": {"method": "r²SCAN", "program": "our DFT code", "energy_above_hull_meV_per_atom": 0, "magnetic_order": "none"}, "notes_on_the_results": {"notes": ["The rest of the states lies in shells that aren't named, such as most elements' outer s, or in no orbital, as between the atoms. At the conduction-band bottom it is so large that the named shells are a poor description. Most metals' empty p shells aren't projected on, so their neighbours' counts and shares take in part of that weight."]}, "run_times": {"this_property": ["Our DFT code, r²SCAN single point with density of states (8 atoms, 150 k-points, 1,300-point k-mesh for the density of states): 31 s on 16 vCPUs (Intel Xeon)."]}}